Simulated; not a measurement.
{"title": "Cl dissolved in Ni₃Al, between its sites and at its vacancies", "series": ["Cl in intermetallic compounds, at vacancies", "Cl in intermetallic compounds, between the sites", "Light impurities in Ni₃Al, at Al vacancies", "Light impurities in Ni₃Al, at Ni vacancies", "Light impurities in Ni₃Al, between the sites"], "method": "Plane-wave PAW DFT in VASP 6.6.1, in a neutral periodic cell of the ideal crystal, of fixed size, with no spin–orbit coupling. The supercells have no spin, though PBEsol tested the guest's main structures for a moment. The learned potentials PET-MAD-S 1.6 and PET-OMat-S 1.0 proposed structures and shaped the optimiser's steps, and give none of the values. r²SCAN relaxed them with quicker settings: a coarse 2×2×2 k-mesh, a smearing of 0.2 eV, a cutoff of 400 eV, and softer PAW datasets, some with fewer semicore shells. Those also gave the guest's force constants, by central differences with the host held still. Its final energies are single points at 500 eV, with the recommended or harder datasets, on a 6×6×6 mesh in the coarse mesh's density (Harris's energy), extrapolated from a smearing of 0.1 eV to none. For those each structure was given any symmetry that it had within 0.1 Å, and stretched to those datasets' lattice, which was relaxed at 800 eV. r²SCAN+rVV10, PBEsol and RPBE gave single points at those structures on the coarse mesh, stretched to each one's own lattice (for r²SCAN+rVV10 only to first order, by the pressure), and take r²SCAN's correction for the mesh and its force constants. Each relaxed its own gases and elements.", "search": "Each potential relaxed the guest from starts all over the crystal and within 2.8 Å of each vacancy, and shook the lowest forms. Forms with a neighbour of another element in the vacancy, and the guest at that neighbour's site, were also sought. r²SCAN screened the unlike low ones by single points, and relaxed the likeliest. A lower form can be missed, and the guest meets no other defect or guest. Twenty random cases were searched again, harder and from another seed but with the same potentials. They gave no lower interstitial, and one trap that was 0.04 eV lower. ", "definitions": "A solution energy is that of putting one guest atom in the crystal, in the lowest form found, and is positive where that costs energy. It's static unless it has the zero-point energies, of the guest and the gas alone. At a vacancy the guest may take the empty site or lie beside it, and the removed atom joins its own pure element (face-centred cubic Al; face-centred cubic Ni), so those energies are lower in a crystal that is poor in that element, and the sites are not for one equilibrium. A binding energy is that gained when an interstitial guest meets a vacancy that is already there. A solubility is the guests per host atom in equilibrium with 1 bar of each named gas, for an ideal gas and guests that don't meet. Above about −2 it only says how far the guest's activity must fall for the solution to be dilute, and any compound that the guest forms with the host would cap it. Values at a temperature count the guest's own harmonic vibrations and its equivalent places, but not the host's vibrations, expansion, melting or changes of phase, which can be worth a decade or two. A relaxation volume is the defect's swelling of the crystal at a fixed shape: the rise in the cell's pressure times its volume, over the bulk modulus for an even scaling of the perfect crystal. A free crystal's can differ much where the crystal is anisotropic or its atoms shift under pressure, and a small one even in sign. The strain energy is roughly what the even swelling would release, and hasn't been taken off.", "known_errors": "We found no sound measurement for this sort of guest and host, so these values are unchecked. In tests, a still finer mesh moved solution and binding energies by up to 0.07 eV (6%) in eight cases, harder datasets at 600 eV by up to 0.04 eV (1%) in six, and a self-consistent density moved five solution energies by up to 0.03 eV (1%). Seventeen metals' vacancies were within 3% of a second program's. The fine mesh's own correction can be 0.6 eV (20 to 60%), so the other methods, which borrow it, aren't wholly independent. The cell's size wasn't tested. Relaxation volumes come from the coarse mesh, and were up to 12% off for five interstitials, and probably about 20% for copper's vacancy, though one doubtful test gave 50%.", "doubts": ["With spin, r²SCAN makes this crystal ferromagnetic. These runs leave that out.", "Some of these results are doubtful; see the notes after them."], "host": {"name": "Ni₃Al", "structure": "Cu₃Au type", "space_group": "Pm-3m (221)", "r²SCAN lattice constants, Å": [3.523, 3.523, 3.523], "r²SCAN bulk modulus, under a uniform stretch with no relaxation, GPa": 203, "supercell": "108 sites, about 11 Å or more from their images", "formation energy, eV per atom": {"r²SCAN": -0.42, "r²SCAN+rVV10": -0.41, "PBEsol": -0.45, "RPBE": -0.42}, "r²SCAN mean Bader charges, e": {"Ni": -0.68, "Al": 2.03}}, "forms": {"as an interstitial": {"solution energy, eV": {"from Cl₂ gas": {"static": {"r²SCAN": 4.11, "r²SCAN+rVV10": 4.0, "PBEsol": 3.56, "RPBE": 4.14}, "with zero-point energies": {"r²SCAN": 4.17, "r²SCAN+rVV10": 4.06, "PBEsol": 3.62, "RPBE": 4.19}}, "from HCl, leaving H₂": {"static": {"r²SCAN": 5.09, "r²SCAN+rVV10": 4.97, "PBEsol": 4.5, "RPBE": 5.05}, "with zero-point energies": {"r²SCAN": 5.11, "r²SCAN+rVV10": 5.0, "PBEsol": 4.52, "RPBE": 5.07}}}, "agreement": "r²SCAN, r²SCAN+rVV10, PBEsol and RPBE put the static solution energy from Cl₂ gas from 3.56 to 4.14 eV, a spread of 14% of r²SCAN's value.", "log₁₀ of the solubility in this form": {"under Cl₂": {"100 °C": {"r²SCAN": -60.6, "r²SCAN+rVV10": -59.2, "PBEsol": -53.2, "RPBE": -61.0}, "400 °C": {"r²SCAN": -35.6, "r²SCAN+rVV10": -34.8, "PBEsol": -31.5, "RPBE": -35.9}, "800 °C": {"r²SCAN": -24.0, "r²SCAN+rVV10": -23.5, "PBEsol": -21.4, "RPBE": -24.1}}, "under HCl and H₂": {"100 °C": {"r²SCAN": -73.9, "r²SCAN+rVV10": -72.4, "PBEsol": -66.0, "RPBE": -73.5}, "400 °C": {"r²SCAN": -43.2, "r²SCAN+rVV10": -42.4, "PBEsol": -38.8, "RPBE": -42.9}, "800 °C": {"r²SCAN": -28.9, "r²SCAN+rVV10": -28.3, "PBEsol": -26.1, "RPBE": -28.7}}}, "r²SCAN's lowest form": {"form": "The guest lies 1.58 Å from the nearest site, which is one of Ni.", "guest's nearest atoms' distances, Å": {"Ni": [1.99, 1.99, 1.99, 2.1, 2.1, 2.1]}, "guest's Bader charge, e": -0.72, "guest's Bader volume, Å³": 11.7, "quanta of the guest's vibrations, meV": [42, 54, 54], "relaxation volume, Å³": 21.9, "strain energy of the fixed cell, eV": 0.26, "atoms around the guest (x y z from it, Å)": "Ni -1.93 -0.36 -0.36; Ni 0.36 1.93 -0.36; Ni 0.36 -0.36 1.93; Ni 0.22 -0.22 -2.08; Ni 0.22 -2.08 -0.22; Ni 2.08 -0.22 -0.22; Al -1.61 1.61 1.61; Al -1.62 1.62 -2.04; Al -1.62 -2.04 1.62; Al 2.04 1.62 1.62; Al -1.61 -2.06 -2.06; Al 2.06 1.61 -2.06; Al 2.06 -2.06 1.61; Al 2.01 -2.01 -2.01"}, "other low forms": [{"static energy over that form, eV": {"r²SCAN": 0.0, "r²SCAN+rVV10": 0.0, "PBEsol": 0.01, "RPBE": 0.0}, "in r²SCAN": {"form": "The guest lies 1.21 Å from the nearest site, which is one of Ni. Site with no atom of its own within 0.7 Å: Ni (1.2 Å from the guest). An atom of Ni (2.0 Å from the guest) lies off the sites, or shares one.", "guest's nearest atoms' distances, Å": {"Ni": [1.99, 2.05, 2.05, 2.05, 2.05, 2.43]}, "guest's Bader charge, e": -0.72, "guest's Bader volume, Å³": 12.2, "quanta of the guest's vibrations, meV": [47, 47, 52], "relaxation volume, Å³": 22.2, "strain energy of the fixed cell, eV": 0.27, "atoms around the guest (x y z from it, Å)": "Ni 0.00 0.00 -1.99; Ni 0.00 -1.93 0.70; Ni -1.93 0.00 0.70; Ni 1.93 0.00 0.70; Ni 0.00 1.93 0.70; Ni 0.00 0.00 2.43; Al -1.82 -1.82 -1.29; Al 1.82 -1.82 -1.29; Al -1.82 1.82 -1.29; Al 1.82 1.82 -1.29"}}]}, "at the Al vacancy": {"lone vacancy's formation energy, eV": {"r²SCAN": 3.87, "r²SCAN+rVV10": 3.95, "PBEsol": 4.01, "RPBE": 3.52}, "solution energy, with the making of the vacancy, eV": {"from Cl₂ gas": {"static": {"r²SCAN": 4.17, "r²SCAN+rVV10": 4.01, "PBEsol": 3.85, "RPBE": 4.21}, "with zero-point energies": {"r²SCAN": 4.18, "r²SCAN+rVV10": 4.02, "PBEsol": 3.86, "RPBE": 4.22}}, "from HCl, leaving H₂": {"static": {"r²SCAN": 5.14, "r²SCAN+rVV10": 4.98, "PBEsol": 4.79, "RPBE": 5.12}, "with zero-point energies": {"r²SCAN": 5.13, "r²SCAN+rVV10": 4.96, "PBEsol": 4.77, "RPBE": 5.1}}}, "binding energy, eV": {"static": {"r²SCAN": 3.81, "r²SCAN+rVV10": 3.94, "PBEsol": 3.72, "RPBE": 3.45}, "with zero-point energies": {"r²SCAN": 3.85, "r²SCAN+rVV10": 3.99, "PBEsol": 3.77, "RPBE": 3.49}}, "agreement": "r²SCAN, r²SCAN+rVV10, PBEsol and RPBE put the static binding energy from 3.45 to 3.94 eV, a spread of 13% of r²SCAN's value.", "log₁₀ of the vacancies per host atom that would trap half of the guests": {"100 °C": {"r²SCAN": -52.9, "r²SCAN+rVV10": -54.8, "PBEsol": -51.8, "RPBE": -48.1}, "400 °C": {"r²SCAN": -30.0, "r²SCAN+rVV10": -31.0, "PBEsol": -29.3, "RPBE": -27.3}, "800 °C": {"r²SCAN": -19.3, "r²SCAN+rVV10": -20.0, "PBEsol": -18.9, "RPBE": -17.6}}, "in r²SCAN": {"form": "The guest is on a site of Al, 0.44 Å from its centre.", "guest's nearest atoms' distances, Å": {"Ni": [2.25, 2.25, 2.25, 2.25, 2.59, 2.59, 2.59, 2.59, 2.88, 2.88, 2.88, 2.88]}, "guest's Bader charge, e": -0.54, "guest's Bader volume, Å³": 13.7, "quanta of the guest's vibrations, meV": [19, 19, 21], "relaxation volume, Å³": 5.0, "strain energy of the fixed cell, eV": 0.01, "atoms around the guest (x y z from it, Å)": "Ni 1.81 -1.34 0.00; Ni -1.81 -1.34 0.00; Ni 0.00 -1.34 1.81; Ni 0.00 -1.34 -1.81; Ni 1.80 0.47 1.80; Ni -1.80 0.47 1.80; Ni 1.80 0.47 -1.80; Ni -1.80 0.47 -1.80; Ni 1.79 2.25 0.00; Ni -1.79 2.25 0.00; Ni 0.00 2.25 1.79; Ni 0.00 2.25 -1.79; Al 0.00 -3.15 0.00"}}, "at the Ni vacancy": {"lone vacancy's formation energy, eV": {"r²SCAN": 1.69, "r²SCAN+rVV10": 1.77, "PBEsol": 1.75, "RPBE": 1.5}, "solution energy, with the making of the vacancy, eV": {"from Cl₂ gas": {"static": {"r²SCAN": 2.25, "r²SCAN+rVV10": 2.11, "PBEsol": 1.86, "RPBE": 2.35}, "with zero-point energies": {"r²SCAN": 2.28, "r²SCAN+rVV10": 2.14, "PBEsol": 1.89, "RPBE": 2.38}}, "from HCl, leaving H₂": {"static": {"r²SCAN": 3.23, "r²SCAN+rVV10": 3.08, "PBEsol": 2.8, "RPBE": 3.26}, "with zero-point energies": {"r²SCAN": 3.23, "r²SCAN+rVV10": 3.08, "PBEsol": 2.79, "RPBE": 3.26}}}, "binding energy, eV": {"static": {"r²SCAN": 3.55, "r²SCAN+rVV10": 3.67, "PBEsol": 3.45, "RPBE": 3.29}, "with zero-point energies": {"r²SCAN": 3.58, "r²SCAN+rVV10": 3.69, "PBEsol": 3.48, "RPBE": 3.31}}, "agreement": "r²SCAN, r²SCAN+rVV10, PBEsol and RPBE put the static binding energy from 3.29 to 3.67 eV, a spread of 11% of r²SCAN's value.", "log₁₀ of the vacancies per host atom that would trap half of the guests": {"100 °C": {"r²SCAN": -48.4, "r²SCAN+rVV10": -50.0, "PBEsol": -47.0, "RPBE": -44.8}, "400 °C": {"r²SCAN": -27.0, "r²SCAN+rVV10": -27.8, "PBEsol": -26.2, "RPBE": -25.0}, "800 °C": {"r²SCAN": -17.0, "r²SCAN+rVV10": -17.6, "PBEsol": -16.6, "RPBE": -15.8}}, "in r²SCAN": {"form": "The guest is on a site of Ni, 0.62 Å from its centre.", "guest's nearest atoms' distances, Å": {"Ni": [2.18, 2.18, 2.18, 2.18], "Al": [2.71, 2.71, 2.71, 2.71]}, "guest's Bader charge, e": -0.74, "guest's Bader volume, Å³": 14.5, "quanta of the guest's vibrations, meV": [27, 33, 33], "relaxation volume, Å³": 8.5, "strain energy of the fixed cell, eV": 0.04, "atoms around the guest (x y z from it, Å)": "Ni 0.00 -1.82 1.19; Ni -1.82 0.00 1.19; Ni 1.82 0.00 1.19; Ni 0.00 1.82 1.19; Al -1.86 -1.86 -0.66; Al 1.86 -1.86 -0.66; Al -1.86 1.86 -0.66; Al 1.86 1.86 -0.66; Ni 0.00 -1.77 -2.39; Ni -1.77 0.00 -2.39; Ni 1.77 0.00 -2.39; Ni 0.00 1.77 -2.39; Ni 0.00 0.00 2.98"}}}, "notes_on_the_results": {"doubts": ["The fixed cell holds 0.26 eV of strain with the lowest interstitial, and in a larger one its energy would probably be lower by half of that or more."]}, "run_times": ["a perfect crystal, relaxed in r²SCAN in VASP, 4 runs (1 to 4 atoms): 50 to 210 s each on 32 vCPUs (AMD EPYC, Intel Xeon).", "a perfect crystal, relaxed in PBEsol in VASP, 3 runs (1 to 4 atoms): 27 to 46 s each on 32 vCPUs (AMD EPYC, Intel Xeon).", "a perfect crystal, relaxed in RPBE in VASP, 3 runs (1 to 4 atoms): 27 to 111 s each on 32 vCPUs (AMD EPYC, Intel Xeon).", "a perfect crystal, relaxed in r²SCAN+rVV10 in VASP, 3 runs (1 to 4 atoms): 52 to 128 s each on 32 vCPUs (AMD EPYC, Intel Xeon).", "a reference gas, relaxed in r²SCAN in VASP, with its vibrations, 3 runs (2 atoms): 197 to 272 s each on 16 vCPUs (AMD EPYC).", "a reference gas, relaxed in PBEsol in VASP, with its vibrations, 3 runs (2 atoms): 118 to 195 s each on 16 vCPUs (AMD EPYC).", "a reference gas, relaxed in RPBE in VASP, with its vibrations, 3 runs (2 atoms): 90 to 118 s each on 16 vCPUs (AMD EPYC).", "a reference gas, relaxed in r²SCAN+rVV10 in VASP, with its vibrations, 3 runs (2 atoms): 550 to 918 s each on 16 vCPUs (AMD EPYC).", "single points in r²SCAN and r²SCAN+rVV10 in VASP, with Bader charges by critic2, and r²SCAN's levels on the fine mesh, 8 runs (107 to 109 atoms): 1,655 to 4,389 s each on 32 vCPUs (AMD EPYC, Intel Xeon).", "a PBEsol single point in VASP, on the coarse mesh, 8 runs (107 to 109 atoms): 366 to 996 s each on 16 vCPUs (AMD EPYC, Intel Xeon).", "a RPBE single point in VASP, on the coarse mesh, 8 runs (107 to 109 atoms): 549 to 1,098 s each on 16 vCPUs (AMD EPYC, Intel Xeon).", "a search for forms and paths with the learned potential PET-MAD-S 1.6, which only proposes structures (109 atoms): 1,619 s on 8 vCPUs (AMD EPYC).", "a search for forms and paths with the learned potential PET-OMat-S 1.0, which only proposes structures (109 atoms): 967 s on 8 vCPUs (Intel Xeon).", "the choice of the next runs, with any further paths from the learned potential PET-MAD-S 1.6, 6 runs: 2 to 6 s each on 4 vCPUs (AMD EPYC, Intel Xeon).", "a r²SCAN single point in VASP, to screen a proposed structure, 22 runs (107 to 109 atoms): 613 to 1,406 s each on 16 vCPUs (AMD EPYC, Intel Xeon).", "a r²SCAN relaxation in VASP, with the guest's force constants, 5 runs (108 to 109 atoms): 1,744 to 4,291 s each on 32 vCPUs (AMD EPYC, Intel Xeon).", "a r²SCAN search for a saddle in VASP, with the guest's force constants and a descent to its ends, 2 runs (109 atoms): 7,658 to 8,325 s each on 32 vCPUs (AMD EPYC, Intel Xeon).", "PBEsol single points in VASP, with and without spin, 4 runs (108 to 109 atoms): 1,526 to 4,855 s each on 16 vCPUs (AMD EPYC, Intel Xeon).", "a search for single sites' forms with the learned potential PET-MAD-S 1.6, which only proposes structures, 2 runs (107 atoms): 252 to 267 s each on 4 vCPUs (AMD EPYC).", "a search for single sites' forms with the learned potential PET-OMat-S 1.0, which only proposes structures, 2 runs (107 atoms): 87 to 129 s each on 4 vCPUs (AMD EPYC).", "a r²SCAN relaxation in VASP, 3 runs (107 atoms): 808 to 8,146 s each on 32 vCPUs (AMD EPYC, Intel Xeon).", "a search for the guest's forms at a vacancy with the learned potential PET-MAD-S 1.6, which only proposes structures, 4 runs (108 atoms): 171 to 280 s each on 8 vCPUs (AMD EPYC).", "a search for the guest's forms at a vacancy with the learned potential PET-OMat-S 1.0, which only proposes structures, 2 runs (108 atoms): 105 to 131 s each on 8 vCPUs (AMD EPYC)."]}